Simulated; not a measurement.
{"formula": "PrSI", "space_group": "R-3m", "property": "effective masses", "method": {"name": "r²SCAN+rVV10 without spin–orbit coupling or phonons, as the bare bands' conductivity masses, averaged over each edge's carriers at 300 K", "program": "Our DFT code and BoltzTraP2 26.3.1", "known_error": "We have no test with 4f electrons in the core, and in our tests against HSE06 with spin–orbit coupling, r²SCAN's mean masses were 8% off for the electrons of 12 semiconductors and 13% off for the holes of nine, which were mostly too light."}, "notes": ["A carrier's mass is the harmonic mean over directions.", "The distance to the next band is the least at one k-point, among the states within 0.1 eV of the edge.", "Spin–orbit coupling on its heavy atoms can change the masses markedly.", "Real 4f levels, which are left out, can lie within the gap, and then take the place of a band edge.", "Coordinates of k are in the reciprocal axes of the conventional cell.", "The remaining notes are on the crystal's structure and ground state.", "Pr is calculated as trivalent, with its 4f electrons held in the core, so their moment and levels are left out. Its PAW file is pslibrary's, regenerated with an added f projector that was set by agreement with VASP.", "The gap in r²SCAN+rVV10 is usually too narrow, but the 4f levels that are left out, above all Pr's and Tb's, can really lie inside a wide gap, and make the real one narrower still.", "The ground state's values with spin–orbit coupling are our DFT code's without it, plus the changes that VASP finds in r²SCAN, since our DFT code can't add it with our PAW files that hold 4f electrons in the core."], "structure": {"cell": {"a": 4.667, "c": 32.851}, "sites": [["Pr", "6c", 0, 0, 0.1112], ["S", "6c", 0, 0, 0.1987], ["I", "6c", 0, 0, 0.3834]], "relaxed_in": "r²SCAN+rVV10", "starting_structure": "a guess, made by putting other elements into another crystal's structure, and relaxing or resizing it with learned potentials"}, "values": {"electron_mass_mₑ": 1.3, "electron_masses_by_direction_mₑ": {"in the ab plane": 0.89, "along c": 12}, "electron_density_of_states_mass_mₑ": 3.6, "effective_density_of_conduction_states_at_300_K_per_cm3": 1.7e+20, "conduction_bottom_at": "near k = (0.33, 0.33, 0)", "distance_to_the_next_conduction_band_eV": 0.65, "hole_mass_mₑ": 0.94, "hole_masses_by_direction_mₑ": {"in the ab plane": 1.2, "along c": 0.63}, "hole_density_of_states_mass_mₑ": 0.92, "effective_density_of_valence_states_at_300_K_per_cm3": 2.2e+19, "valence_top_at": "Γ", "distance_to_the_next_valence_band_eV": 0.51}, "ground_state": {"method": "r²SCAN+rVV10", "program": "our DFT code", "energy_above_hull_meV_per_atom": 0, "magnetic_order_without_4f_moments": "none"}, "run_times": {"this_property": ["Our DFT code, r²SCAN+rVV10 single point with band energies, 2 runs (6 atoms, 50 k-points): 6 s (bands at 1 k-point) and 11 s (bands at 42 k-points) on 4 vCPUs (Intel Xeon).", "Our DFT code, r²SCAN+rVV10 single point with band energies, 4 runs (6 atoms, 50 k-points): from 6 s (bands at 320 k-points) to 11 s (bands at 185 k-points) on 16 vCPUs (Intel Xeon), summing to 33 s.", "BoltzTraP2, band interpolation and Boltzmann transport (6 atoms, 4 bands, 415 irreducible k-points): 5 s on 4 vCPUs (AMD EPYC).", "Together these used 10 vCPU-minutes."]}}